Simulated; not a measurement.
{"title": "The binding of H–O pairs in RuAl", "host": {"structure": "CsCl type", "space_group": "Pm-3m (221)", "sites_in_the_supercell": 108, "its_shortest_side_Å": 12.7}, "method": "Plane-wave PAW DFT in VASP 6.6.1, at 0 K and with no zero-point energy, in one periodic supercell of the ideal crystal. The learned potential PET-MAD proposed starts, and r²SCAN relaxed them. PBEsol and RPBE are single points on those structures, scaled to each one's own volume, and might themselves prefer others. All three share r²SCAN's corrections for a denser k-mesh and for elastic images. Relaxations were at a fixed lattice, at 420 eV on a 2×2×2 Γ-centred mesh. The pairs' began shaken, and any symmetry that they nearly ended with was then made exact. The guests' values are from final single points at 500 eV, on a 4×4×4 Γ-centred mesh, with Gaussian smearing of 0.2 eV extrapolated to none. The denser mesh is 5×5×5 Γ-centred, with r²SCAN's density held, so VASP warns of its stress and forces, which aren't used. The potential relaxed 56 placings of the pair, and r²SCAN 7 of those: the nearest few, and the potential's lowest. So a lower form, or a bound one further apart, can have been missed. Sites are compared without the correction for images, in the limit where the host is rich in Ru, and another composition can favour another site. No run with a guest had spin.", "definitions": "A binding energy is the total energy of the two lone guests' cells, less that of the pair's cell and the perfect one, so it's positive where they attract. It's corrected for each cell's elastic energy with its periodic images, by point dipoles in an anisotropic continuum, from r²SCAN's stresses and stiffness in all three methods. Each guest is on the site that r²SCAN found lowest for it alone, of those listed as tried, and may shift in a pair. Only the lowest place of each sort is given, and another, such as a second kind of void, can lie within 0.03 eV. The host lacks only the atoms that the guests replace. No further vacancy, antisite or third guest takes part, and nothing precipitates, though any of those may lie far lower. Spins are collinear, with no spin–orbit coupling. A relaxation volume is that by which the free crystal would swell, and a moment is that in the atom's own sphere. A guest's neighbours are the host's atoms up to 0.35 Å beyond its nearest. A lone guest's offset of under 0.1 Å from its site may only be left from a shaken start.", "lab_check": "Pairs in compounds haven't been checked against measurements.", "known_errors": "The cell's size is probably the largest error. Going from 108 to 256 atoms moved r²SCAN's binding energy of the closest pair by 0.004 eV (2%) for Al–Al in Cu and 0.005 (10%) for Cu–Cu in Al, but by 0.08 (48%) for Ti–O in Al, whose greatest fell by 0.06 (60%). So one of under about 0.1 eV may be the cell's, even where the methods agree. Relaxing at the coarser settings can leave 0.02 eV, which is 20% of a weak binding of 0.1 eV. In five cases, denser meshes moved r²SCAN's by up to 0.024 eV (at most 14% of a case's largest), and the other two methods', with the shared correction, by up to 0.04 (at most 42%). In two, a higher cutoff with harder datasets moved them by up to 0.008 eV (5%). Those tests moved a lone guest's relaxation volume by up to 1.3 Å³ (20%). A harder search with the same potential, from another seed, found no lower pair in 6 of 6 cases. All these tests were in Al or Cu, but for one of the self-consistent mesh in Mo. Halving the smearing moves a binding energy by 0.005 eV on average (5% of a weak one), and by up to 0.025. No second code has repeated these values.", "host's_volume_per_atom_Å³": {"r²SCAN": 13.27, "PBEsol": 13.19, "RPBE": 13.78}, "lone_guests_in_r²SCAN": {"H": {"site": "between the sites", "other_sites_tried_eV_above_it": {"off-centre in a vacancy of Al": 2.38, "off-centre in a vacancy of Ru": 1.25}, "neighbours_Å": "2 Ru at 1.67, 2 Al at 1.84", "Bader_charge": -0.52, "relaxation_volume_Å³": 3.1, "principal_elastic_dipoles_eV": [3.9, 4.2, 4.7]}, "O": {"site": "between the sites", "other_sites_tried_eV_above_it": {"off-centre in a vacancy of Al": 2.0, "off-centre in a vacancy of Ru": 1.06}, "neighbours_Å": "2 Al at 1.81, 4 Ru at 2.16", "Bader_charge": -1.42, "relaxation_volume_Å³": 7.8, "principal_elastic_dipoles_eV": [9.2, 9.2, 14.2]}}, "pairs": [{"distance_Å": 2.3, "binding_energy_eV": {"r²SCAN": 0.024, "PBEsol": 0.015, "RPBE": 0.027}, "of_which_the_corrections_eV": {"for_images": 0.015, "to_the_densest_mesh": -0.007}, "r²SCAN": {"shared_neighbours": 1, "change_in_relaxation_volume_Å³": 0.0, "host's_largest_move_Å": 0.35, "H": {"neighbours_Å": "1 Ru at 1.66, 1 Ru at 1.68, 1 Al at 1.85, 1 Al at 1.92", "Bader_charge": -0.47}, "O": {"neighbours_Å": "2 Al at 1.82, 2 Ru at 2.16", "Bader_charge": -1.41}}}, {"distance_Å": 2.42, "binding_energy_eV": {"r²SCAN": -0.203, "PBEsol": -0.211, "RPBE": -0.196}, "of_which_the_corrections_eV": {"for_images": 0.017, "to_the_densest_mesh": -0.005}, "r²SCAN": {"shared_neighbours": 0, "change_in_relaxation_volume_Å³": 0.0, "host's_largest_move_Å": 0.32, "H": {"neighbours_Å": "2 Ru at 1.74, 2 Al at 1.81", "Bader_charge": -0.54}, "O": {"neighbours_Å": "2 Al at 1.81, 2 Ru at 2.12", "Bader_charge": -1.42}}}, {"distance_Å": 2.65, "binding_energy_eV": {"r²SCAN": -0.03, "PBEsol": -0.048, "RPBE": -0.032}, "of_which_the_corrections_eV": {"for_images": 0.014, "to_the_densest_mesh": -0.006}, "r²SCAN": {"shared_neighbours": 1, "change_in_relaxation_volume_Å³": 0.0, "host's_largest_move_Å": 0.37, "H": {"neighbours_Å": "2 Ru at 1.70, 1 Al at 1.78, 1 Al at 1.79", "Bader_charge": -0.55}, "O": {"neighbours_Å": "1 Al at 1.80, 1 Al at 1.82, 2 Ru at 2.14", "Bader_charge": -1.42}}}, {"distance_Å": 2.99, "binding_energy_eV": {"r²SCAN": -0.03, "PBEsol": -0.023, "RPBE": -0.02}, "of_which_the_corrections_eV": {"for_images": 0.015, "to_the_densest_mesh": -0.006}, "r²SCAN": {"shared_neighbours": 0, "change_in_relaxation_volume_Å³": 0.1, "host's_largest_move_Å": 0.33, "H": {"neighbours_Å": "1 Ru at 1.66, 1 Ru at 1.67, 2 Al at 1.85", "Bader_charge": -0.5}, "O": {"neighbours_Å": "2 Al at 1.81, 1 Ru at 2.15, 1 Ru at 2.16", "Bader_charge": -1.42}}}, {"distance_Å": 3.12, "binding_energy_eV": {"r²SCAN": -0.093, "PBEsol": -0.093, "RPBE": -0.087}, "of_which_the_corrections_eV": {"for_images": 0.017, "to_the_densest_mesh": -0.005}, "r²SCAN": {"shared_neighbours": 0, "change_in_relaxation_volume_Å³": 0.1, "host's_largest_move_Å": 0.32, "H": {"neighbours_Å": "1 Ru at 1.68, 1 Ru at 1.69, 2 Al at 1.84", "Bader_charge": -0.52}, "O": {"neighbours_Å": "2 Al at 1.81, 1 Ru at 2.13, 1 Ru at 2.14, 1 Ru at 2.16", "Bader_charge": -1.42}}}, {"distance_Å": 3.76, "binding_energy_eV": {"r²SCAN": -0.071, "PBEsol": -0.08, "RPBE": -0.073}, "of_which_the_corrections_eV": {"for_images": 0.017, "to_the_densest_mesh": -0.006}, "r²SCAN": {"shared_neighbours": 0, "change_in_relaxation_volume_Å³": 0.0, "host's_largest_move_Å": 0.32, "H": {"neighbours_Å": "1 Ru at 1.65, 1 Ru at 1.70, 2 Al at 1.81", "Bader_charge": -0.53}, "O": {"neighbours_Å": "2 Al at 1.81, 1 Ru at 2.14, 1 Ru at 2.15", "Bader_charge": -1.42}}}, {"distance_Å": 3.95, "binding_energy_eV": {"r²SCAN": -0.035, "PBEsol": -0.027, "RPBE": -0.029}, "of_which_the_corrections_eV": {"for_images": 0.011, "to_the_densest_mesh": -0.006}, "r²SCAN": {"shared_neighbours": 0, "change_in_relaxation_volume_Å³": -0.1, "host's_largest_move_Å": 0.32, "H": {"neighbours_Å": "2 Ru at 1.68, 1 Al at 1.83, 1 Al at 1.85", "Bader_charge": -0.52}, "O": {"neighbours_Å": "1 Al at 1.80, 1 Al at 1.81", "Bader_charge": -1.42}}}], "greatest_binding_energy_of_these_eV": {"r²SCAN": 0.024, "PBEsol": 0.015, "RPBE": 0.027}, "the_methods'_agreement": {"the_closest_form": "attracts in r²SCAN and RPBE; is within 0.02 eV of no binding in PBEsol", "each_method's_lowest_form": "attracts in r²SCAN and RPBE; is within 0.02 eV of no binding in PBEsol", "methods_that_prefer_another_form_than_r²SCAN's_by_over_0.02_eV": "none"}, "pairing_constant": {"about": "The number of pairs over the product of the lone guests' numbers, all three counted per host atom, in a dilute solution at equilibrium. It's summed over the listed forms that bind, each by its number of orientations, and has no vibrational or magnetic entropy, so it's good only to an order of magnitude at best. It's less sure where a lone guest rattles on its site, as F does in Cu, whose 24 orientations could as well count as one. The guests may not move fast enough to reach it.", "log10_at_100_°C": {"r²SCAN": 0.8, "PBEsol": 0.6, "RPBE": 0.8}, "log10_at_400_°C": {"r²SCAN": 0.6, "PBEsol": 0.5, "RPBE": 0.6}}, "atoms_near_r²SCAN's_lowest_pair_Å": "H 0.00 0.00 0.00; O -0.91 1.51 1.48; Ru 0.59 0.03 -1.55; Ru 0.65 -0.01 1.56; Al -0.93 1.53 3.29; Al -0.98 1.62 -0.34; Al -0.98 -1.57 -0.04; Ru 0.61 3.04 1.49; Ru -2.44 -0.01 1.49; Ru -2.44 3.05 1.49; Al 2.09 -1.49 -0.01; Al 2.10 1.54 -0.04; Ru -2.43 0.01 -1.52; Ru 0.58 -2.94 1.49; Ru 0.58 -2.96 -1.50; Al -3.92 1.52 -0.05; Al -0.92 4.52 -0.05; Al -3.91 1.52 3.02; Al -0.92 4.52 3.02; Al -0.93 -1.49 3.03; Al 2.10 1.54 3.04", "run_times": ["a reference's energy against its size, by r²SCAN in VASP, 3 runs (2 to 4 atoms): 88 to 187 s each on 32 vCPUs (AMD EPYC).", "a reference's energy against its size, by PBEsol in VASP (2 atoms): 73 s on 32 vCPUs (AMD EPYC).", "a reference's energy against its size, by RPBE in VASP (2 atoms): 58 s on 32 vCPUs (Intel Xeon).", "a relaxation by r²SCAN at the quick settings, in VASP, 24 runs (108 to 110 atoms): 2,309 to 12,182 s each on 32 vCPUs (AMD EPYC, Intel Xeon).", "the strained host, for its stiffness, by r²SCAN in VASP, 6 runs (2 atoms): 704 to 907 s each on 32 vCPUs (AMD EPYC, Intel Xeon).", "tests of the perfect cell for a distortion and a moment, by r²SCAN in VASP (108 atoms): 12,940 s on 32 vCPUs (AMD EPYC).", "a single point by r²SCAN at the final settings, and on a denser mesh with its density held, in VASP, 15 runs (108 to 110 atoms): 2,471 to 22,111 s each on 32 vCPUs (AMD EPYC, Intel Xeon).", "a search with the learned potential PET-MAD, 13 runs: 38 to 189 s each on 8 vCPUs (AMD EPYC, Intel Xeon).", "a single point by PBEsol at the final settings, in VASP, 10 runs (108 to 110 atoms): 596 to 5,789 s each on 32 vCPUs (AMD EPYC, Intel Xeon).", "a single point by RPBE at the final settings, in VASP, 10 runs (108 to 110 atoms): 871 to 5,363 s each on 32 vCPUs (AMD EPYC, Intel Xeon)."]}